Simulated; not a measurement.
{"series": "Mg at the Σ9 (114)[1-10] symmetric tilt boundary of bcc metals", "what_changes": "the host", "about": "These values are gathered from the members' own records, and the series may have further members that aren't given here. A pair of members is compared in the methods that have both. The methods disagree on it if two put it in opposite orders, each by more than any stated margin, and it's otherwise too close to tell if one is within that margin. Signs are counted likewise. A percentage is null where the mean size is within the margin. Agreement between methods doesn't show that they're right.", "quantities": [{"quantity": "segregation energy, in eV: the guest's lowest form at the boundary less its lowest in the bulk, so negative where it's bound", "methods_and_checks": ["r²SCAN relaxations, from a learned potential's search, with the other methods as single points on those structures, scaled to their own lattices. They're at 0 K, with one guest in a small periodic cell. In our tests on 14 cases in metals, twice the area moved the lowest segregation energy by 0.04 eV on average (6% of the mean size, and at most 0.20 eV), and the change in the work of separation by 0.05 eV on average (5% of the mean size, and at most 0.39 eV). Harder searches on other potentials found a form over 0.05 eV lower, in the bulk or at the boundary, in none of 40 random cases, and on the faces in 1 of 40. This sort missed its lab check, of segregation energies in metals. Differences between guests' enthalpies in one metal were off by 0.43 eV, or 139% of their measured size. The median of three of our higher-energy boundaries stood for a polycrystal. Ours is the lowest site's energy at 0 K, while a measurement is made hot, and averages over many sites."], "members": [{"member": "Mo", "r²SCAN": -1.1, "PBEsol": -1.06, "RPBE": -1.07}, {"member": "W", "r²SCAN": -1.36, "PBEsol": -1.28, "RPBE": -1.29}], "agreement": {"margin": 0.05, "all methods": {"on_each_member's_sign": {"agree": 2, "disagree": 0}, "on_each_pair's_order": {"agree": 1, "disagree": 0}}, "PBEsol against r²SCAN": {"on_each_member's_sign": {"agree": 2, "disagree": 0}, "on_each_pair's_order": {"agree": 1, "disagree": 0}, "mean_difference": 0.06, "mean_absolute_difference_as_percent_of_the_mean_size": 4.9, "mean_absolute_difference_in_changes_between_members_as_percent_of_their_mean_size": 15.4}, "RPBE against r²SCAN": {"on_each_member's_sign": {"agree": 2, "disagree": 0}, "on_each_pair's_order": {"agree": 1, "disagree": 0}, "mean_difference": 0.05, "mean_absolute_difference_as_percent_of_the_mean_size": 4.1, "mean_absolute_difference_in_changes_between_members_as_percent_of_their_mean_size": 15.4}}}, {"quantity": "change in the ideal work of separation, in eV for each guest, when the boundary is parted into two free faces, with the guest in its lowest form on or just under either face", "methods_and_checks": ["r²SCAN relaxations, from a learned potential's search, with the other methods as single points on those structures, scaled to their own lattices. They're at 0 K, with one guest in a small periodic cell. In our tests on 14 cases in metals, twice the area moved the lowest segregation energy by 0.04 eV on average (6% of the mean size, and at most 0.20 eV), and the change in the work of separation by 0.05 eV on average (5% of the mean size, and at most 0.39 eV). Harder searches on other potentials found a form over 0.05 eV lower, in the bulk or at the boundary, in none of 40 random cases, and on the faces in 1 of 40. This sort passed its lab check, of the sign of a guest's effect on cohesion in metals. Most of those measurements are loose, and the size of the change is unchecked."], "members": [{"member": "Mo", "r²SCAN": -0.98, "PBEsol": -1.06, "RPBE": -0.82}, {"member": "W", "r²SCAN": -1.38, "PBEsol": -1.41, "RPBE": -1.2}], "agreement": {"margin": 0.05, "all methods": {"on_each_member's_sign": {"agree": 2, "disagree": 0}, "on_each_pair's_order": {"agree": 1, "disagree": 0}}, "PBEsol against r²SCAN": {"on_each_member's_sign": {"agree": 2, "disagree": 0}, "on_each_pair's_order": {"agree": 1, "disagree": 0}, "mean_difference": -0.055, "mean_absolute_difference_as_percent_of_the_mean_size": 4.7, "mean_absolute_difference_in_changes_between_members_as_percent_of_their_mean_size": 12.5}, "RPBE against r²SCAN": {"on_each_member's_sign": {"agree": 2, "disagree": 0}, "on_each_pair's_order": {"agree": 1, "disagree": 0}, "mean_difference": 0.17, "mean_absolute_difference_as_percent_of_the_mean_size": 14.4, "mean_absolute_difference_in_changes_between_members_as_percent_of_their_mean_size": 5.0}}}]}